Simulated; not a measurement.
{"series": "Reactions of Hf(MeCp)2(CH3)2, by its Hf–MeCp, at models of a dielectric's sites", "what_changes": "the site", "about": "These values are gathered from the members' own records, and the series may have further members that aren't given here. A pair of members is compared in the methods that have both. The methods disagree on it if two put it in opposite orders, each by more than any stated margin, and it's otherwise too close to tell if one is within that margin. Signs are counted likewise. A percentage is null where the mean size is within the margin. Agreement between methods doesn't show that they're right.", "quantities": [{"quantity": "the reaction's enthalpy at 298 K, in kJ/mol", "methods_and_checks": ["Single points in def2-TZVPD in PySCF, on ωB97X-D3(BJ) structures (or in a few cases ωB97X-V's) that the learned potential OrbMol-v2 proposed, with harmonic thermal terms. Each is one reaction of free molecules in the gas, which was listed by rule, and the pair may react faster in another way. Against measurements on small molecules, ωB97M-V missed three of our five marks. Its reaction enthalpies are off by 7 kJ/mol on average (8%) in 27 cases with no transition metal, which passed, and by 20 (24%) in 14 with one, which missed. Its 16 rates of abstraction are off threefold on average, which passed. Its 12 other rates are off twentyfold, and their changes between like cases by 106%, which missed. The worst are its only two of transition metals: Ti(NMe2)4 with NH3 is ten million times too slow, for no known reason, and Fe(CO)4 with H2, which changes spin, 20,000 times too fast. Its 20 activation energies are off by 7 kJ/mol (42%), which missed. In that order CCSD(T), which lacks that Ti case, is off by 6%, 16%, elevenfold, eightfold and 21%. Four more cases have no calculated rate. Nearly all the rates are of silanes and germanes, and none is of Mo, W, Ru, Rh or Ir, nor of an exchange between centres, a silylation, an addition to an oxo or a transfer of O. The second reactant is a small molecule that stands for one site of a surface, and its other groups only cap the bonds that would go on into the solid. It's free in the gas, so it lacks the solid's stiffness, crowding and neighbouring sites, and a cap that bends round and binds can set a value or a trend. Each molecule is taken as a monomer, though some dimerise, as many of Al's do. No site's model was checked against a measurement on a surface. So a small difference between two sites may be chance."], "members": [{"member": "a carbosilane ring of two Si (a low-k SiOCH, as cyclo[CH2SiH2CH2SiH2]), at its Si–C: Hf(MeCp)2(CH3)2 + cyclo[CH2SiH2CH2SiH2] → Hf(CH2SiH2CH2SiH2(cyclo[CHCHCHCHC(CH3)]))(MeCp)(CH3)2 (MeCp is methylcyclopentadienyl, C6H7)", "note": "Its own record has doubts.", "ωB97M-V": 62.7, "PW6B95-D3(BJ)": 74.6, "PBE0-D3(BJ)": 56.1, "r²SCAN-D4": 58.0}, {"member": "a geminal silanol (silica, as Si(OH)2(OSiH3)2), at its H–OSi(OH)(OSiH3)2: Hf(MeCp)2(CH3)2 + Si(OH)2(OSiH3)2 → Hf(OSi(OH)(OSiH3)2)(MeCp)(CH3)2 + MeCpH (MeCp is methylcyclopentadienyl, C6H7)", "note": "Its own record has doubts.", "ωB97M-V": -16.3, "PW6B95-D3(BJ)": -11.2, "PBE0-D3(BJ)": -19.4, "r²SCAN-D4": -24.0}, {"member": "a hydride on nitride (silicon nitride, as SiH(NH2)3), at its Si–H: Hf(MeCp)2(CH3)2 + SiH(NH2)3 → HfH(MeCp)(CH3)2 + Si(NH2)3(cyclo[C(CH3)CHCHCHCH]) (MeCp is methylcyclopentadienyl, C6H7)", "ωB97M-V": 191.2, "PW6B95-D3(BJ)": 205.8, "PBE0-D3(BJ)": 186.6, "r²SCAN-D4": 185.5}, {"member": "a lone silanol, in its smallest model (silica, as SiH3OH), at its H–OSiH3: Hf(MeCp)2(CH3)2 + SiH3OH → Hf(OSiH3)(MeCp)(CH3)2 + MeCpH (MeCp is methylcyclopentadienyl, C6H7)", "note": "Its own record has doubts.", "ωB97M-V": -5.2, "PW6B95-D3(BJ)": 1.4, "PBE0-D3(BJ)": -7.5, "r²SCAN-D4": -16.3}, {"member": "a pair of neighbouring silanols (silica, as HOSiH2OSiH2OH), at its H–OSiH2OSiH2OH: Hf(MeCp)2(CH3)2 + HOSiH2OSiH2OH → Hf(OSiH2OSiH2OH)(MeCp)(CH3)2 + MeCpH (MeCp is methylcyclopentadienyl, C6H7)", "note": "In the product the new group has bent back and binds the metal again (Hf–O 2.48 Å, order 0.24), which lowers its enthalpy and entropy. A surface may not allow that, unless it's by a neighbouring group of the site itself. Its own record has other doubts.", "ωB97M-V": -22.0, "PW6B95-D3(BJ)": -14.8, "PBE0-D3(BJ)": -17.7, "r²SCAN-D4": -28.5}, {"member": "a silanol beside a fluoride (silica, as SiF(OH)(OSiH3)2), at its H–OSiF(OSiH3)2: Hf(MeCp)2(CH3)2 + SiF(OH)(OSiH3)2 → Hf(OSiF(OSiH3)2)(MeCp)(CH3)2 + MeCpH (MeCp is methylcyclopentadienyl, C6H7)", "note": "Its own record has doubts.", "ωB97M-V": -16.0, "PW6B95-D3(BJ)": -11.3, "PBE0-D3(BJ)": -18.4, "r²SCAN-D4": -24.3}, {"member": "a silanol beside a methyl (a low-k SiOCH, as Si(OH)(CH3)(OSiH3)2), at its H–OSi(CH3)(OSiH3)2: Hf(MeCp)2(CH3)2 + Si(OH)(CH3)(OSiH3)2 → Hf(OSi(CH3)(OSiH3)2)(MeCp)(CH3)2 + MeCpH (MeCp is methylcyclopentadienyl, C6H7)", "note": "Its own record has doubts.", "ωB97M-V": -17.8, "PW6B95-D3(BJ)": -14.3, "PBE0-D3(BJ)": -18.6, "r²SCAN-D4": -24.4}, {"member": "a silanol on nitride (silicon nitride, as Si(OH)(NH2)3), at its H–OSi(NH2)3: Hf(MeCp)2(CH3)2 + Si(OH)(NH2)3 → Hf(OSi(NH2)3)(MeCp)(CH3)2 + MeCpH (MeCp is methylcyclopentadienyl, C6H7)", "note": "In the product the new group has bent back and binds the metal again (Hf–N 2.43 Å, order 0.34), which lowers its enthalpy and entropy. A surface may not allow that, unless it's by a neighbouring group of the site itself. Its own record has other doubts.", "ωB97M-V": -8.6, "PW6B95-D3(BJ)": -4.2, "PBE0-D3(BJ)": -8.3, "r²SCAN-D4": -16.0}, {"member": "a silanone, which is an Si=O (silica, as Si(O)(OSiH3)2), at its Si–O: Hf(MeCp)2(CH3)2 + Si(O)(OSiH3)2 → Hf(OSi(OSiH3)2(cyclo[C(CH3)CHCHCHCH]))(MeCp)(CH3)2 (MeCp is methylcyclopentadienyl, C6H7)", "note": "Its own record has doubts.", "ωB97M-V": -222.5, "PW6B95-D3(BJ)": -212.1, "PBE0-D3(BJ)": -228.4, "r²SCAN-D4": -223.2}, {"member": "a silazane ring of two Si (silicon nitride, as cyclo[NHSiH2NHSiH2]), at its H–cyclo[NSiH2NHSiH2]: Hf(MeCp)2(CH3)2 + cyclo[NHSiH2NHSiH2] → Hf(cyclo[NSiH2NHSiH2])(MeCp)(CH3)2 + MeCpH (MeCp is methylcyclopentadienyl, C6H7)", "note": "Its own record has doubts.", "ωB97M-V": 61.1, "PW6B95-D3(BJ)": 66.2, "PBE0-D3(BJ)": 55.0, "r²SCAN-D4": 52.2}, {"member": "a silazane ring of two Si (silicon nitride, as cyclo[NHSiH2NHSiH2]), at its Si–N: Hf(MeCp)2(CH3)2 + cyclo[NHSiH2NHSiH2] → Hf(NHSiH2NHSiH2(cyclo[C(CH3)CHCHCHCH]))(MeCp)(CH3)2 (MeCp is methylcyclopentadienyl, C6H7)", "note": "In the product the new group has bent back and binds the metal again (Hf–N 2.49 Å, order 0.29), which lowers its enthalpy and entropy. A surface may not allow that, unless it's by a neighbouring group of the site itself. Its own record has other doubts.", "ωB97M-V": 15.5, "PW6B95-D3(BJ)": 26.8, "PBE0-D3(BJ)": 9.3, "r²SCAN-D4": 10.7}, {"member": "a siloxane ring of three Si (silica, as cyclo[OSiH2OSiH2OSiH2]), at its Si–O: Hf(MeCp)2(CH3)2 + cyclo[OSiH2OSiH2OSiH2] → Hf(OSiH2OSiH2OSiH2(cyclo[C(CH3)CHCHCHCH]))(MeCp)(CH3)2 (MeCp is methylcyclopentadienyl, C6H7)", "ωB97M-V": 59.7, "PW6B95-D3(BJ)": 63.5, "PBE0-D3(BJ)": 50.4, "r²SCAN-D4": 52.5}, {"member": "a siloxane ring of two Si (silica, as cyclo[OSiH2OSiH2]), at its Si–O: Hf(MeCp)2(CH3)2 + cyclo[OSiH2OSiH2] → Hf(OSiH2OSiH2(cyclo[C(CH3)CHCHCHCH]))(MeCp)(CH3)2 (MeCp is methylcyclopentadienyl, C6H7)", "note": "Its own record has doubts.", "ωB97M-V": -51.1, "PW6B95-D3(BJ)": -40.2, "PBE0-D3(BJ)": -58.2, "r²SCAN-D4": -59.3}, {"member": "an amino group (silicon nitride, as Si(NH2)4), at its H–NHSi(NH2)3: Hf(MeCp)2(CH3)2 + Si(NH2)4 → Hf(NHSi(NH2)3)(MeCp)(CH3)2 + MeCpH (MeCp is methylcyclopentadienyl, C6H7)", "note": "In the product the new group has bent back and binds the metal again (Hf–N 2.41 Å, order 0.37), which lowers its enthalpy and entropy. A surface may not allow that, unless it's by a neighbouring group of the site itself.", "ωB97M-V": 41.9, "PW6B95-D3(BJ)": 45.4, "PBE0-D3(BJ)": 39.0, "r²SCAN-D4": 36.6}, {"member": "an amino group (silicon nitride, as Si(NH2)4), at its Si–NH2: Hf(MeCp)2(CH3)2 + Si(NH2)4 → Hf(MeCp)(CH3)2(NH2) + Si(NH2)3(cyclo[C(CH3)CHCHCHCH]) (MeCp is methylcyclopentadienyl, C6H7)", "ωB97M-V": 155.1, "PW6B95-D3(BJ)": 166.5, "PBE0-D3(BJ)": 148.8, "r²SCAN-D4": 146.3}, {"member": "an imide bridge (silicon nitride, as SiH3NHSiH3), at its H–N(SiH3)2: Hf(MeCp)2(CH3)2 + SiH3NHSiH3 → Hf(N(SiH3)2)(MeCp)(CH3)2 + MeCpH (MeCp is methylcyclopentadienyl, C6H7)", "ωB97M-V": 64.2, "PW6B95-D3(BJ)": 66.7, "PBE0-D3(BJ)": 58.7, "r²SCAN-D4": 54.7}, {"member": "boron's hydroxyl (silica, as B(OH)(OSiH3)2), at its H–OB(OSiH3)2: Hf(MeCp)2(CH3)2 + B(OH)(OSiH3)2 → Hf(OB(OSiH3)2)(MeCp)(CH3)2 + MeCpH (MeCp is methylcyclopentadienyl, C6H7)", "note": "Its own record has doubts.", "ωB97M-V": 3.8, "PW6B95-D3(BJ)": 7.4, "PBE0-D3(BJ)": 3.7, "r²SCAN-D4": -3.0}], "agreement": {"margin": 4.0, "all methods": {"on_each_member's_sign": {"agree": 15, "disagree": 0, "too_close_to_tell": 2}, "on_each_pair's_order": {"agree": 123, "disagree": 0, "too_close_to_tell": 13}}, "PW6B95-D3(BJ) against ωB97M-V": {"on_each_member's_sign": {"agree": 15, "disagree": 0, "too_close_to_tell": 2}, "on_each_pair's_order": {"agree": 123, "disagree": 0, "too_close_to_tell": 13}, "mean_difference": 7.09, "mean_absolute_difference_as_percent_of_the_mean_size": 11.9, "mean_absolute_difference_in_changes_between_members_as_percent_of_their_mean_size": 4.7}, "PBE0-D3(BJ) against ωB97M-V": {"on_each_member's_sign": {"agree": 16, "disagree": 0, "too_close_to_tell": 1}, "on_each_pair's_order": {"agree": 124, "disagree": 0, "too_close_to_tell": 12}, "mean_difference": -3.8, "mean_absolute_difference_as_percent_of_the_mean_size": 7.3, "mean_absolute_difference_in_changes_between_members_as_percent_of_their_mean_size": 4.1}, "r²SCAN-D4 against ωB97M-V": {"on_each_member's_sign": {"agree": 16, "disagree": 0, "too_close_to_tell": 1}, "on_each_pair's_order": {"agree": 126, "disagree": 0, "too_close_to_tell": 10}, "mean_difference": -6.95, "mean_absolute_difference_as_percent_of_the_mean_size": 11.6, "mean_absolute_difference_in_changes_between_members_as_percent_of_their_mean_size": 2.8}}}, {"quantity": "the enthalpy of the fastest path's highest saddle over the free reactants at 298 K, in kJ/mol", "methods_and_checks": ["Single points in def2-TZVPD in PySCF, on ωB97X-D3(BJ) structures (or in a few cases ωB97X-V's) that the learned potential OrbMol-v2 proposed, with harmonic thermal terms. Each is one reaction of free molecules in the gas, which was listed by rule, and the pair may react faster in another way. Against measurements on small molecules, ωB97M-V missed three of our five marks. Its reaction enthalpies are off by 7 kJ/mol on average (8%) in 27 cases with no transition metal, which passed, and by 20 (24%) in 14 with one, which missed. Its 16 rates of abstraction are off threefold on average, which passed. Its 12 other rates are off twentyfold, and their changes between like cases by 106%, which missed. The worst are its only two of transition metals: Ti(NMe2)4 with NH3 is ten million times too slow, for no known reason, and Fe(CO)4 with H2, which changes spin, 20,000 times too fast. Its 20 activation energies are off by 7 kJ/mol (42%), which missed. In that order CCSD(T), which lacks that Ti case, is off by 6%, 16%, elevenfold, eightfold and 21%. Four more cases have no calculated rate. Nearly all the rates are of silanes and germanes, and none is of Mo, W, Ru, Rh or Ir, nor of an exchange between centres, a silylation, an addition to an oxo or a transfer of O. The second reactant is a small molecule that stands for one site of a surface, and its other groups only cap the bonds that would go on into the solid. It's free in the gas, so it lacks the solid's stiffness, crowding and neighbouring sites, and a cap that bends round and binds can set a value or a trend. Each molecule is taken as a monomer, though some dimerise, as many of Al's do. No site's model was checked against a measurement on a surface. So a small difference between two sites may be chance."], "members": [{"member": "a carbosilane ring of two Si (a low-k SiOCH, as cyclo[CH2SiH2CH2SiH2]), at its Si–C: Hf(MeCp)2(CH3)2 + cyclo[CH2SiH2CH2SiH2] → Hf(CH2SiH2CH2SiH2(cyclo[CHCHCHCHC(CH3)]))(MeCp)(CH3)2 (MeCp is methylcyclopentadienyl, C6H7)", "note": "The highest saddle is also held by another of the model's groups (Hf–H 2.15 Å, order 0.21). Unless that is a neighbouring group of the site itself, a surface may not offer it, so the saddle may lie too low. Its own record has other doubts.", "ωB97M-V": 211.9, "PW6B95-D3(BJ)": 194.2, "PBE0-D3(BJ)": 196.4, "r²SCAN-D4": 204.4}, {"member": "a geminal silanol (silica, as Si(OH)2(OSiH3)2), at its H–OSi(OH)(OSiH3)2: Hf(MeCp)2(CH3)2 + Si(OH)2(OSiH3)2 → Hf(OSi(OH)(OSiH3)2)(MeCp)(CH3)2 + MeCpH (MeCp is methylcyclopentadienyl, C6H7)", "note": "Its own record has doubts.", "ωB97M-V": 49.0, "PW6B95-D3(BJ)": 51.9, "PBE0-D3(BJ)": 40.3, "r²SCAN-D4": 31.3}, {"member": "a hydride on nitride (silicon nitride, as SiH(NH2)3), at its Si–H: Hf(MeCp)2(CH3)2 + SiH(NH2)3 → HfH(MeCp)(CH3)2 + Si(NH2)3(cyclo[C(CH3)CHCHCHCH]) (MeCp is methylcyclopentadienyl, C6H7)", "note": "The highest saddle is also held by another of the model's groups (Hf–N 2.30 Å, order 0.51). Unless that is a neighbouring group of the site itself, a surface may not offer it, so the saddle may lie too low.", "ωB97M-V": 162.5, "PW6B95-D3(BJ)": 150.4, "PBE0-D3(BJ)": 147.5, "r²SCAN-D4": 149.0}, {"member": "a lone silanol, in its smallest model (silica, as SiH3OH), at its H–OSiH3: Hf(MeCp)2(CH3)2 + SiH3OH → Hf(OSiH3)(MeCp)(CH3)2 + MeCpH (MeCp is methylcyclopentadienyl, C6H7)", "note": "Its own record has doubts.", "ωB97M-V": 63.2, "PW6B95-D3(BJ)": 67.7, "PBE0-D3(BJ)": 54.4, "r²SCAN-D4": 43.6}, {"member": "a pair of neighbouring silanols (silica, as HOSiH2OSiH2OH), at its H–OSiH2OSiH2OH: Hf(MeCp)2(CH3)2 + HOSiH2OSiH2OH → Hf(OSiH2OSiH2OH)(MeCp)(CH3)2 + MeCpH (MeCp is methylcyclopentadienyl, C6H7)", "note": "The proton passes straight from the first OH. The highest saddle is also held by another of the model's groups (Hf–O 2.35 Å, order 0.36; C–H 1.93 Å, order 0.13). Unless that is a neighbouring group of the site itself, a surface may not offer it, so the saddle may lie too low. Its own record has other doubts.", "ωB97M-V": 49.3, "PW6B95-D3(BJ)": 49.2, "PBE0-D3(BJ)": 36.9, "r²SCAN-D4": 27.6}, {"member": "a silanol beside a fluoride (silica, as SiF(OH)(OSiH3)2), at its H–OSiF(OSiH3)2: Hf(MeCp)2(CH3)2 + SiF(OH)(OSiH3)2 → Hf(OSiF(OSiH3)2)(MeCp)(CH3)2 + MeCpH (MeCp is methylcyclopentadienyl, C6H7)", "note": "Its own record has doubts.", "ωB97M-V": 48.4, "PW6B95-D3(BJ)": 50.1, "PBE0-D3(BJ)": 40.1, "r²SCAN-D4": 33.4}, {"member": "a silanol beside a methyl (a low-k SiOCH, as Si(OH)(CH3)(OSiH3)2), at its H–OSi(CH3)(OSiH3)2: Hf(MeCp)2(CH3)2 + Si(OH)(CH3)(OSiH3)2 → Hf(OSi(CH3)(OSiH3)2)(MeCp)(CH3)2 + MeCpH (MeCp is methylcyclopentadienyl, C6H7)", "note": "Its own record has doubts.", "ωB97M-V": 48.9, "PW6B95-D3(BJ)": 49.9, "PBE0-D3(BJ)": 41.1, "r²SCAN-D4": 35.1}, {"member": "a silanol on nitride (silicon nitride, as Si(OH)(NH2)3), at its H–OSi(NH2)3: Hf(MeCp)2(CH3)2 + Si(OH)(NH2)3 → Hf(OSi(NH2)3)(MeCp)(CH3)2 + MeCpH (MeCp is methylcyclopentadienyl, C6H7)", "note": "Its own record has doubts.", "ωB97M-V": 58.7, "PW6B95-D3(BJ)": 65.0, "PBE0-D3(BJ)": 50.1, "r²SCAN-D4": 41.2}, {"member": "a silanone, which is an Si=O (silica, as Si(O)(OSiH3)2), at its Si–O: Hf(MeCp)2(CH3)2 + Si(O)(OSiH3)2 → Hf(OSi(OSiH3)2(cyclo[C(CH3)CHCHCHCH]))(MeCp)(CH3)2 (MeCp is methylcyclopentadienyl, C6H7)", "note": "Its own record has doubts.", "ωB97M-V": 11.5, "PW6B95-D3(BJ)": -2.1, "PBE0-D3(BJ)": 16.0, "r²SCAN-D4": 14.3}, {"member": "a silazane ring of two Si (silicon nitride, as cyclo[NHSiH2NHSiH2]), at its H–cyclo[NSiH2NHSiH2]: Hf(MeCp)2(CH3)2 + cyclo[NHSiH2NHSiH2] → Hf(cyclo[NSiH2NHSiH2])(MeCp)(CH3)2 + MeCpH (MeCp is methylcyclopentadienyl, C6H7)", "note": "Its own record has doubts.", "ωB97M-V": 122.5, "PW6B95-D3(BJ)": 121.4, "PBE0-D3(BJ)": 107.7, "r²SCAN-D4": 105.6}, {"member": "a silazane ring of two Si (silicon nitride, as cyclo[NHSiH2NHSiH2]), at its Si–N: Hf(MeCp)2(CH3)2 + cyclo[NHSiH2NHSiH2] → Hf(NHSiH2NHSiH2(cyclo[C(CH3)CHCHCHCH]))(MeCp)(CH3)2 (MeCp is methylcyclopentadienyl, C6H7)", "note": "Its own record has doubts.", "ωB97M-V": 125.4, "PW6B95-D3(BJ)": 124.9, "PBE0-D3(BJ)": 116.8, "r²SCAN-D4": 117.1}, {"member": "a siloxane ring of three Si (silica, as cyclo[OSiH2OSiH2OSiH2]), at its Si–O: Hf(MeCp)2(CH3)2 + cyclo[OSiH2OSiH2OSiH2] → Hf(OSiH2OSiH2OSiH2(cyclo[C(CH3)CHCHCHCH]))(MeCp)(CH3)2 (MeCp is methylcyclopentadienyl, C6H7)", "note": "The highest saddle is also held by another of the model's groups (Hf–H 2.21 Å, order 0.23). Unless that is a neighbouring group of the site itself, a surface may not offer it, so the saddle may lie too low.", "ωB97M-V": 179.8, "PW6B95-D3(BJ)": 171.1, "PBE0-D3(BJ)": 175.0, "r²SCAN-D4": 178.1}, {"member": "a siloxane ring of two Si (silica, as cyclo[OSiH2OSiH2]), at its Si–O: Hf(MeCp)2(CH3)2 + cyclo[OSiH2OSiH2] → Hf(OSiH2OSiH2(cyclo[C(CH3)CHCHCHCH]))(MeCp)(CH3)2 (MeCp is methylcyclopentadienyl, C6H7)", "note": "Its own record has doubts.", "ωB97M-V": 78.6, "PW6B95-D3(BJ)": 79.8, "PBE0-D3(BJ)": 72.7, "r²SCAN-D4": 71.0}, {"member": "an amino group (silicon nitride, as Si(NH2)4), at its H–NHSi(NH2)3: Hf(MeCp)2(CH3)2 + Si(NH2)4 → Hf(NHSi(NH2)3)(MeCp)(CH3)2 + MeCpH (MeCp is methylcyclopentadienyl, C6H7)", "note": "The highest saddle is also held by another of the model's groups (Hf–N 2.39 Å, order 0.42). Unless that is a neighbouring group of the site itself, a surface may not offer it, so the saddle may lie too low.", "ωB97M-V": 97.3, "PW6B95-D3(BJ)": 90.8, "PBE0-D3(BJ)": 79.0, "r²SCAN-D4": 75.0}, {"member": "an amino group (silicon nitride, as Si(NH2)4), at its Si–NH2: Hf(MeCp)2(CH3)2 + Si(NH2)4 → Hf(MeCp)(CH3)2(NH2) + Si(NH2)3(cyclo[C(CH3)CHCHCHCH]) (MeCp is methylcyclopentadienyl, C6H7)", "note": "The highest saddle is also held by another of the model's groups (Hf–N 2.37 Å, order 0.50). Unless that is a neighbouring group of the site itself, a surface may not offer it, so the saddle may lie too low.", "ωB97M-V": 174.2, "PW6B95-D3(BJ)": 166.9, "PBE0-D3(BJ)": 164.2, "r²SCAN-D4": 165.9}, {"member": "an imide bridge (silicon nitride, as SiH3NHSiH3), at its H–N(SiH3)2: Hf(MeCp)2(CH3)2 + SiH3NHSiH3 → Hf(N(SiH3)2)(MeCp)(CH3)2 + MeCpH (MeCp is methylcyclopentadienyl, C6H7)", "ωB97M-V": 127.1, "PW6B95-D3(BJ)": 123.8, "PBE0-D3(BJ)": 113.2, "r²SCAN-D4": 110.5}, {"member": "boron's hydroxyl (silica, as B(OH)(OSiH3)2), at its H–OB(OSiH3)2: Hf(MeCp)2(CH3)2 + B(OH)(OSiH3)2 → Hf(OB(OSiH3)2)(MeCp)(CH3)2 + MeCpH (MeCp is methylcyclopentadienyl, C6H7)", "note": "Its own record has doubts.", "ωB97M-V": 79.7, "PW6B95-D3(BJ)": 85.7, "PBE0-D3(BJ)": 72.0, "r²SCAN-D4": 61.1}], "agreement": {"margin": 4.0, "all methods": {"on_each_member's_sign": {"agree": 16, "disagree": 0, "too_close_to_tell": 1}, "on_each_pair's_order": {"agree": 124, "disagree": 1, "too_close_to_tell": 11}}, "PW6B95-D3(BJ) against ωB97M-V": {"on_each_member's_sign": {"agree": 16, "disagree": 0, "too_close_to_tell": 1}, "on_each_pair's_order": {"agree": 125, "disagree": 0, "too_close_to_tell": 11}, "mean_difference": -2.78, "mean_absolute_difference_as_percent_of_the_mean_size": 5.6, "mean_absolute_difference_in_changes_between_members_as_percent_of_their_mean_size": 12.4}, "PBE0-D3(BJ) against ωB97M-V": {"on_each_member's_sign": {"agree": 17, "disagree": 0}, "on_each_pair's_order": {"agree": 127, "disagree": 0, "too_close_to_tell": 9}, "mean_difference": -9.68, "mean_absolute_difference_as_percent_of_the_mean_size": 10.3, "mean_absolute_difference_in_changes_between_members_as_percent_of_their_mean_size": 8.6}, "r²SCAN-D4 against ωB97M-V": {"on_each_member's_sign": {"agree": 17, "disagree": 0}, "on_each_pair's_order": {"agree": 125, "disagree": 0, "too_close_to_tell": 11}, "mean_difference": -13.2, "mean_absolute_difference_as_percent_of_the_mean_size": 13.6, "mean_absolute_difference_in_changes_between_members_as_percent_of_their_mean_size": 12.1}}}]}